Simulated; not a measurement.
{"series": "Pairs of Hf on a site of Si with a defect on a site of N in β-Si3N4, at the charge 0", "what_changes": "the partner", "about": "These values are gathered from the members' own records, and the series may have further members that aren't given here. A pair of members is compared in the methods that have both. The methods disagree on it if two put it in opposite orders, each by more than any stated margin, and it's otherwise too close to tell if one is within that margin. Signs are counted likewise. A percentage is null where the mean size is within the margin. Agreement between methods doesn't show that they're right.", "quantities": [{"quantity": "the relaxation volume, in Å³", "methods_and_checks": ["Plane-wave PAW DFT, from supercells' stresses, with each method on its own lattice. Against measurements, and as a share of their mean size, HSE06 missed the volumes of 12 dopants in Si, Ge, GaAs and diamond by 20% on average, the pressure shifts of 16 levels in Si, Ge, GaAs and InP by 19%, and the traceless dipoles of 6 defects in Si and diamond by 26%, with every clear sign right. Most of those levels' shifts are largely the band's own. No other host was checked, and so no oxide or nitride."], "members": [{"member": "Si on a site of N", "HSE06": 14.1, "DD-r²SCAN": 14.3, "r²SCAN": 14.4}, {"member": "a vacancy of N", "HSE06": 6.5, "DD-r²SCAN": 6.6, "r²SCAN": 6.6}], "agreement": {"margin": 0.7, "all methods": {"on_each_member's_sign": {"agree": 2, "disagree": 0}, "on_each_pair's_order": {"agree": 1, "disagree": 0}}, "DD-r²SCAN against HSE06": {"on_each_member's_sign": {"agree": 2, "disagree": 0}, "on_each_pair's_order": {"agree": 1, "disagree": 0}, "mean_difference": 0.15, "mean_absolute_difference_as_percent_of_the_mean_size": 1.5, "mean_absolute_difference_in_changes_between_members_as_percent_of_their_mean_size": 1.3}, "r²SCAN against HSE06": {"on_each_member's_sign": {"agree": 2, "disagree": 0}, "on_each_pair's_order": {"agree": 1, "disagree": 0}, "mean_difference": 0.2, "mean_absolute_difference_as_percent_of_the_mean_size": 1.9, "mean_absolute_difference_in_changes_between_members_as_percent_of_their_mean_size": 2.6}}}]}